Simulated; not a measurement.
{"property": "nucleation of a metal on a surface: a small cluster, flat against heaped", "metal": "Bi", "atoms": 3, "substrate": "Rh(111)", "series": ["Bi clusters on Rh(111), by the number of atoms", "Clusters of 3 atoms on Rh(111), by the metal", "Clusters of 3 Bi atoms, by the substrate"], "slab": "The slab was cut from the bulk crystal, and its lowest 32 atoms are held. Its cell has 64 atoms.", "method": "Plane-wave PAW DFT, with a dipole correction, a 3×3 k-mesh and 0.15 eV of Gaussian smearing, from which the energies are extrapolated to none. PBEsol (cutoff 420 eV) chose the structures. r²SCAN+rVV10 (450 eV) and RPBE (420 eV) relaxed those again wherever they give a value, with no wider search. Each of these has its own lattice constant. In the DFT code each final energy had a search for lower electronic states with collinear spins, which doesn't try every magnetic order. There is no spin–orbit, zero-point or thermal term, and no vibrations were calculated. The free atom is in each method's lowest state, which needn't be the real atom's.", "search": "The learned potentials PET-MAD-S v1.6.0 and PET-OMat-S v1.0.0 (with D3) relaxed 200 random, grown and altered starts, and any that split or came within 4.3 Å of its periodic image was dropped. PBEsol at 420 eV on a 2×2 k-mesh shifted off Γ began to relax 8 of their low structures, and went on with 4, of which 2 had the full settings. A potential also chose some of the relaxations' steps, but every structure here ends on DFT's own forces (at most 0.06 eV/Å, or 0.08 in the other relaxed methods).", "definitions": "A cluster is heaped if an atom sits on top of others, or stands over 1.2 Å above one and clearly further from the slab, so an upright one counts. Any other is called flat, and can be tilted, puckered or even three-dimensional. Either may be a saddle. One under which a bond of the slab has parted counts apart, as reacted. Reactions, alloying and defects weren't searched for. But for their difference, the energies are of the lower of flat and heaped, and a positive binding is a gain.", "known_errors": "This method missed our own marks against measurements. In r²SCAN+rVV10, dimers' binding on metals had a median error of 47% (0.09 eV; always guessing the measured median gives 34%), too strong in 6 of 14, with the right sign in 10 of 11 changes over 0.1 eV. Lone atoms' binding, nearly all on metals, had a median error of 26% (0.53 eV; always guessing the measured median gives 15%), too strong in 21 of 26, with the right sign in 48 of 62 changes over 0.1 eV. Whether the flat cluster of six is the lower gave the observed wetting in 50 of 59 pairs, and wrongly said 'wets' in 9 and 'does not wet' in 0, while guessing that metals alone are wetted gets 50. No nitride, silica or passivated face was among these. A search of twice the effort from another seed, on 25 random pairs of this sort, ended over 0.1 eV lower for 8 of 129 structures and as much higher for 1 (by at most 1.2 eV, or 11% of that one's binding against free atoms). It found 6 forms that the first hadn't, and missed 3. With a denser mesh (and a metal one layer thicker) or a wider sheet, the binding per atom of 12 clusters of four against free atoms moved by at most 0.09 eV (2%). Heaped less flat moved by at most 0.11 eV (10% of its mean size), but for one case whose new search missed the lowest heap, by 2.0 eV.", "doubts": ["Some of these results are doubtful; see the notes after them."], "energies_eV": {"binding per atom, against lone adatoms": {"PBEsol": 0.0}, "binding of the last atom, against a lone adatom": {"PBEsol": -0.03}, "binding per atom, against free atoms": {"PBEsol": 4.65}}, "changes_of_form": ["In r²SCAN+rVV10 the flat cluster fell apart.", "In RPBE the flat cluster fell apart."], "forms_not_found": {"heaped": "The potentials' search gave no heaped structure, so DFT tried none."}, "structures_in_PBEsol": {"surface_cell_ang": [[10.69, 0.0], [5.35, 9.26]], "flat": {"shape": "planar", "raised_atoms": 0, "distances_between_neighbours_ang": [3.52, 3.89], "each_atom's_nearest_in_the_slab_ang": ["Rh 2.63, Rh 2.64, Rh 2.75", "Rh 2.65, Rh 2.65, Rh 2.67", "Rh 2.64, Rh 2.64, Rh 2.73"], "heights_over_the_clean_slab's_highest_atom_but_H_ang": [2.21, 2.18, 2.21], "largest_move_of_a_slab_atom_but_H_ang": 0.11, "bader_charge_e": 1.22, "atoms'_Hirshfeld_moments_muB": [0.0, 0.0, 0.0], "moment_of_the_cell_muB": 0.0, "work_function_eV": 4.3, "binding_within_the_cluster_lifted_off_and_frozen_eV": 1.77, "binding_of_that_frozen_cluster_to_the_slab_eV": 12.17, "distance_to_its_periodic_image_ang": 4.5, "atoms_from_its_middle_ang": ["Bi -0.21 -0.43 0.01", "Bi -2.65 2.60 -0.02", "Bi 2.85 -2.17 0.01"], "nearest_slab_atoms_ang": ["Rh -1.36 -1.36 -2.17", "Rh 4.07 -1.29 -2.16", "Rh 0.04 1.03 -2.17", "Rh 2.68 -3.67 -2.16", "Rh -1.27 3.33 -2.16", "Rh -4.05 3.32 -2.15", "Rh -2.67 0.96 -2.12", "Rh 1.34 -1.31 -2.09"]}}, "lone_adatom": {"binding_against_the_free_atom_eV": {"PBEsol": 4.65, "r²SCAN+rVV10": 4.34, "RPBE": 3.63}, "in_PBEsol": {"each_atom's_nearest_in_the_slab_ang": ["Rh 2.65, Rh 2.65, Rh 2.65"], "heights_over_the_clean_slab's_highest_atom_but_H_ang": [2.17], "largest_move_of_a_slab_atom_but_H_ang": 0.06, "bader_charge_e": 0.48, "atoms'_Hirshfeld_moments_muB": [0.0], "moment_of_the_cell_muB": 0.0, "work_function_eV": 4.81}}, "free_atom's_unpaired_electrons": {"PBEsol": 3.0, "r²SCAN+rVV10": 3.0, "RPBE": 3.0}, "clean_slab_in_PBEsol": {"work_function_eV": 5.29}, "other_runs": "Those of the lone adatom, the clean slab and the other references are in this pair's record of two atoms, and each smaller cluster's in its own.", "notes_on_the_results": {"doubts": ["The program questioned the state or energy of the flat cluster in r²SCAN+rVV10 (unconfirmed_state).", "The clean slab is magnetic in r²SCAN+rVV10, which may be an artefact, and the energies there include whatever of that magnetism the metal quenches."]}, "run_times": ["search for a cluster's structures on the learned potential PET-MAD-S v1.6.0 (67 atoms): 363 s on 8 vCPUs (Intel Xeon).", "search for a cluster's structures on the learned potential PET-OMat-S v1.0.0 (67 atoms): 177 s on 8 vCPUs (AMD EPYC).", "PBEsol points of a first look at a cluster (first steps chosen on PET-MAD-S v1.6.0, corrected to them), in the DFT code, 4 runs (67 atoms): 19 to 23 s each on one H100.", "PBEsol points of a first look at a cluster (first steps chosen on PET-OMat-S v1.0.0, corrected to them), in the DFT code, 4 runs (67 atoms): 14 to 23 s each on one H100.", "PBEsol points that relax a cluster, with the search for lower states (first steps chosen on PET-MAD-S v1.6.0, corrected to them), in the DFT code, 2 runs (67 atoms): 28 to 34 s each on one H100.", "r²SCAN+rVV10 points that relax a cluster, with the search for lower states (first steps chosen on PET-MAD-S v1.6.0, corrected to them), in the DFT code (67 atoms): 111 s on one H100.", "RPBE points that relax a cluster, with the search for lower states (first steps chosen on PET-MAD-S v1.6.0, corrected to them), in the DFT code (67 atoms): 31 s on one H100.", "PBEsol single points of a cluster lifted off its slab, with the search for lower states, in the DFT code (3 atoms): 9 s on one H100."]}